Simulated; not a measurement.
{"title": "Ordered monolayers of R–COOH (R = undec-10-enyl) on bare wurtzite ZnO(10-10)", "method": "Plane-wave PAW DFT in VASP 6.6.1, at 0 K with no vibrations. rev-vdW-DF2 relaxed the structures, and r²SCAN+rVV10, optB88-vdW and BEEF-vdW are single points on those. The three vdW-DFs use VASP's recommended PAW datasets at 500 eV, and r²SCAN+rVV10 harder ones at 600 eV. The single points have real-space projectors, a dipole correction and on a metal a finer mesh of k-points than the relaxations. Smearing is Gaussian, of 0.15 eV on a metal and otherwise 0.03, and energies are extrapolated to none. At each density, rigid molecules with extended chains were packed from random starts, the learned potential PET-MAD-S with D3 relaxed and varied the best of those, and DFT relaxed the lowest few. The free molecule is the lowest of up to four conformers, with its chain extended. A second search on the potential began from the lowest arrangements of the heads and their protons that it had found with ethyl tails.", "known_errors": "This kind of calculation missed our marks against measured monolayers, each of which was compared at its measured density, or else at the one with the lowest energy per molecule. For 33 layers the change of work function was off by 0.5 to 0.6 eV (69 to 87%, by the functional), mostly too negative, which is about as poor as guessing one value. Only 8 of those were measured from a clean face, and there rev-vdW-DF2 was off by 0.4 eV (56%). The tilts of 22 were off by 23° (109%), mostly too large. The thicknesses of 13 were off by 18%, and the densities of 18 by 19%, both mostly too small. The energies are unchecked. A second, harder search of 55 random layers found a packing over 0.1 eV lower for 3 of them, by up to 0.3 eV (16%). It moved their changes of work function, which depend strongly on the packing, by about 0.14 eV (12%) on average, and by up to 1.6 eV. Finer k-points moved 16 layers' energies by at most 0.02 eV (0.3% on average). The layer is a perfect crystal with at most three molecules in its cell, on a flat face. So small a cell can space the heads unevenly, which overstates a layer's crowding. A real layer has disordered chains, domains and pinholes, and may rebuild the face, as thiolates do on Cu, Ag and Au by binding adatoms. The search started from the stated form of the head, with acidic protons free to move, so another form may be lower. No barrier to forming the layer, or to its falling apart, was calculated. The energies leave out the entropy that a gas loses on binding, and any solvent, so they don't by themselves say which density forms. ", "face": {"name": "bare wurtzite ZnO(10-10)", "made": "The slab was cut from the bulk crystal, with 4 bilayers, of which the lowest 2 are held. Its back is bare and relaxed. It keeps the lattice constants of r²SCAN+rVV10, and was relaxed again in each layer's own cell."}, "molecule": {"formula": "C₁₂H₂₂O₂", "smiles": "OC(=O)CCCCCCCCCC=C", "R": "undec-10-enyl"}, "equation": "R–COOH → RCOO* + H*", "notation": "* marks what is on the face, and a negative energy is downhill from the clean face and the gas. The H* is on one of the face's anions. A tilt is from the face's normal, and the thickness runs from the clean face's highest atom to each molecule's highest, both other than H, and is averaged over the cell's molecules. The change of work function is that of the vacuum level over the face, against that under the slab. It leaves out band bending.", "layers": [{"molecules_per_nm²": 4.47, "area_per_molecule_Å²": 22.3, "molecules_in_the_cell": 3, "k_points": "2×2", "energy_of_the_equation_per_molecule_eV": {"rev-vdW-DF2": -2.76, "r²SCAN+rVV10": -2.94, "optB88-vdW": -3.24, "BEEF-vdW": -2.55}, "energy_per_area_in_rev-vdW-DF2_eV_per_nm²": -12.4, "change_of_work_function_eV": {"rev-vdW-DF2": -0.34, "r²SCAN+rVV10": -0.25, "optB88-vdW": -0.33, "BEEF-vdW": -0.18}, "tilt_of_each_tail_degrees": [35, 35, 36], "thickness_Å": 14.0, "gauche_bonds_within_the_cell's_tails": 0, "each_molecule's_bonds_to_the_face_Å": ["O–Zn 1.93", "O–Zn 1.95, O–Zn 1.98", "O–Zn 1.96"], "packings_relaxed_with_the_potential": 477, "DFT's_other_packings_above_it_eV_per_molecule": [0.01, 0.03, 0.04]}, {"molecules_per_nm²": 3.98, "area_per_molecule_Å²": 25.1, "molecules_in_the_cell": 2, "k_points": "2×3", "energy_of_the_equation_per_molecule_eV": {"rev-vdW-DF2": -2.85, "r²SCAN+rVV10": -3.05, "optB88-vdW": -3.34, "BEEF-vdW": -2.49}, "energy_per_area_in_rev-vdW-DF2_eV_per_nm²": -11.3, "change_of_work_function_eV": {"rev-vdW-DF2": -0.21, "r²SCAN+rVV10": -0.12, "optB88-vdW": -0.21, "BEEF-vdW": -0.09}, "tilt_of_each_tail_degrees": [49, 46], "thickness_Å": 11.9, "gauche_bonds_within_the_cell's_tails": 0, "each_molecule's_bonds_to_the_face_Å": ["O–Zn 1.97, O–Zn 2.03", "O–Zn 1.95"], "packings_relaxed_with_the_potential": 480, "DFT's_other_packings_above_it_eV_per_molecule": [0.02, 0.07]}, {"molecules_per_nm²": 2.98, "area_per_molecule_Å²": 33.5, "molecules_in_the_cell": 1, "k_points": "3×3", "energy_of_the_equation_per_molecule_eV": {"rev-vdW-DF2": -3.08, "r²SCAN+rVV10": -3.3, "optB88-vdW": -3.57, "BEEF-vdW": -2.84}, "energy_per_area_in_rev-vdW-DF2_eV_per_nm²": -9.2, "change_of_work_function_eV": {"rev-vdW-DF2": -0.55, "r²SCAN+rVV10": -0.49, "optB88-vdW": -0.54, "BEEF-vdW": -0.46}, "tilt_of_each_tail_degrees": [57], "thickness_Å": 9.5, "gauche_bonds_within_the_cell's_tails": 0, "each_molecule's_bonds_to_the_face_Å": ["O–Zn 1.98, O–Zn 2.05"], "packings_relaxed_with_the_potential": 238, "DFT's_other_packings_above_it_eV_per_molecule": [0.01, 0.02]}], "between_the_densities": {"molecules_per_nm²_with_the_lowest_energy_per_molecule": {"rev-vdW-DF2": 2.98, "r²SCAN+rVV10": 2.98, "optB88-vdW": 2.98, "BEEF-vdW": 2.98}, "one_density_is_within_0.05_eV_of_the_lowest_in_every_method": true, "energy_of_each_added_molecule_eV": {"from 2.98 to 3.98 per nm²": {"rev-vdW-DF2": -2.1, "r²SCAN+rVV10": -2.3, "optB88-vdW": -2.6, "BEEF-vdW": -1.4}, "from 3.98 to 4.47 per nm²": {"rev-vdW-DF2": -2.1, "r²SCAN+rVV10": -2.1, "optB88-vdW": -2.5, "BEEF-vdW": -3.0}}, "note": "An added molecule's energy is a small difference between two layers, which magnifies their errors several times."}, "structure_of_one_layer": {"molecules_per_nm²": 4.47, "cell_Å": [[-6.451, 5.196, 0.0], [-6.451, -5.196, 0.0], [0.0, 0.0, 42.0]], "atoms_Å": ["Zn -1.62 0.16 1.34 held", "O -8.07 1.97 1.00 held", "Zn -9.68 2.58 1.82 held", "O -3.23 -0.66 1.96 held", "Zn -3.23 -0.02 3.88 held", "O -9.67 1.94 3.77 held", "Zn -8.06 2.56 4.68 held", "O -1.61 -0.67 4.76 held", "Zn -1.61 -0.06 6.66", "O -8.07 1.96 6.62", "Zn -9.67 2.56 7.63", "O -3.24 -0.65 7.61", "Zn -3.16 -0.07 9.53", "O -9.68 1.94 9.54", "Zn -8.06 2.61 10.59", "O -1.60 -0.67 10.42", "Zn -11.30 0.16 1.34 held", "O -4.84 1.97 1.00 held", "Zn -6.45 2.58 1.82 held", "O -6.46 4.54 1.96 held", "Zn -6.45 5.18 3.88 held", "O -6.45 1.94 3.77 held", "Zn -4.84 2.56 4.68 held", "O -11.29 -0.67 4.76 held", "Zn -11.29 -0.03 6.64", "O -4.85 1.95 6.61", "Zn -6.45 2.54 7.62", "O -6.43 4.53 7.59", "Zn -6.53 5.14 9.49", "O -6.46 1.94 9.53", "Zn -4.84 2.46 10.51", "O -11.27 -0.68 10.44", "Zn -8.07 0.16 1.34 held", "O -8.07 -3.22 1.00 held", "Zn -3.23 2.58 1.82 held", "O -9.68 -0.66 1.96 held", "Zn -9.68 -0.02 3.88 held", "O -3.22 1.94 3.77 held", "Zn -8.06 -2.64 4.68 held", "O -8.06 -0.67 4.76 held", "Zn -8.07 -0.02 6.64", "O -8.07 -3.26 6.58", "Zn -3.23 2.52 7.59", "O -9.68 -0.68 7.59", "Zn -9.66 -0.02 9.42", "O -3.22 1.93 9.50", "Zn -8.02 -2.76 10.43", "O -8.07 -0.74 10.36", "Zn -4.84 0.16 1.34 held", "O -4.84 -3.22 1.00 held", "Zn -6.45 -2.62 1.82 held", "O -6.46 -0.66 1.96 held", "Zn -6.45 -0.02 3.88 held", "O -6.45 -3.26 3.77 held", "Zn -4.84 -2.64 4.68 held", "O -4.84 -0.67 4.76 held", "Zn -4.84 -0.03 6.65", "O -4.81 -3.24 6.59", "Zn -6.45 -2.64 7.52", "O -6.46 -0.65 7.59", "Zn -6.46 -0.03 9.46", "O -6.43 -3.28 9.38", "Zn -4.88 -2.72 10.47", "O -4.85 -0.72 10.41", "O -5.07 0.11 12.78", "C -4.83 1.28 13.18", "O -4.66 2.32 12.43", "C -4.72 1.51 14.67", "C -5.22 2.86 15.17", "C -5.35 2.86 16.70", "C -5.94 4.14 17.29", "C -6.18 4.03 18.79", "C -6.79 5.28 19.42", "C -7.08 5.13 20.91", "C -7.66 6.40 21.54", "C -7.94 6.26 23.04", "C -8.52 7.51 23.63", "C -7.96 8.24 24.60", "H -3.65 1.38 14.93", "H -5.26 0.69 15.17", "H -6.20 3.08 14.71", "H -4.54 3.67 14.83", "H -6.00 2.01 16.99", "H -4.36 2.66 17.16", "H -5.26 5.00 17.08", "H -6.89 4.38 16.78", "H -5.24 3.78 19.30", "H -6.86 3.17 18.98", "H -7.72 5.55 18.89", "H -6.09 6.14 19.27", "H -6.16 4.84 21.45", "H -7.79 4.29 21.06", "H -8.59 6.68 21.02", "H -6.96 7.24 21.38", "H -7.01 5.99 23.58", "H -8.65 5.42 23.19", "H -9.47 7.85 23.19", "H -7.01 7.94 25.06", "H -8.43 9.15 24.97", "O -5.31 -3.41 12.28", "C -6.46 -3.38 12.86", "O -7.57 -3.15 12.29", "C -6.52 -3.61 14.35", "C -7.08 -2.35 15.04", "C -7.30 -2.53 16.54", "C -7.90 -1.28 17.19", "C -8.19 -1.41 18.68", "C -8.79 -0.14 19.29", "C -9.11 -0.26 20.78", "C -9.70 1.02 21.37", "C -10.02 0.90 22.87", "C -10.63 2.15 23.43", "C -10.13 2.87 24.43", "H -5.52 -3.87 14.73", "H -7.20 -4.46 14.53", "H -8.03 -2.08 14.55", "H -6.39 -1.51 14.86", "H -7.98 -3.39 16.71", "H -6.35 -2.79 17.04", "H -7.21 -0.42 17.02", "H -8.84 -1.01 16.66", "H -7.25 -1.67 19.22", "H -8.88 -2.26 18.85", "H -9.71 0.12 18.73", "H -8.09 0.70 19.13", "H -8.19 -0.53 21.33", "H -9.82 -1.10 20.94", "H -10.63 1.28 20.82", "H -9.00 1.86 21.21", "H -9.09 0.66 23.42", "H -10.71 0.05 23.01", "H -11.56 2.48 22.94", "H -9.21 2.58 24.94", "H -10.64 3.77 24.79", "O -8.87 0.05 12.59", "C -8.60 1.17 13.12", "O -8.11 2.19 12.50", "C -8.83 1.32 14.61", "C -9.29 2.69 15.09", "C -9.54 2.67 16.60", "C -10.10 3.96 17.18", "C -10.37 3.87 18.69", "C -10.97 5.14 19.29", "C -11.28 5.01 20.78", "C -11.87 6.28 21.38", "C -12.20 6.16 22.88", "C -12.81 7.40 23.44", "C -12.31 8.13 24.45", "H -7.87 1.05 15.10", "H -9.55 0.54 14.90", "H -10.21 2.99 14.56", "H -8.54 3.46 14.83", "H -10.24 1.84 16.84", "H -8.59 2.41 17.13", "H -9.41 4.80 16.98", "H -11.04 4.22 16.66", "H -9.43 3.62 19.22", "H -11.06 3.02 18.88", "H -11.90 5.40 18.75", "H -10.28 5.99 19.13", "H -10.36 4.73 21.33", "H -11.99 4.17 20.94", "H -12.79 6.56 20.83", "H -11.17 7.13 21.24", "H -11.28 5.90 23.44", "H -12.89 5.31 23.02", "H -13.74 7.74 22.95", "H -11.39 7.83 24.97", "H -12.81 9.03 24.81", "H -4.91 -0.34 11.39", "H -8.28 -0.37 11.33", "H -11.22 -0.35 11.36"]}, "run_times": ["rev-vdW-DF2 relaxation of a molecule in VASP, with the learned potential PET-MAD-S choosing the steps, 4 runs (36 atoms): 355 to 685 s each on 32 vCPUs (AMD EPYC, Intel Xeon).", "single points of a molecule in VASP, in rev-vdW-DF2, optB88-vdW, BEEF-vdW (36 atoms): 365 s on 32 vCPUs (AMD EPYC).", "single points of a molecule in VASP, in r²SCAN+rVV10 (36 atoms): 386 s on 32 vCPUs (AMD EPYC).", "search over packings with the learned potential PET-MAD-S and D3, 12 runs (70 to 172 atoms): 571 to 2,622 s each on 32 vCPUs (AMD EPYC, Intel Xeon).", "rev-vdW-DF2 relaxation in VASP, with the learned potential PET-MAD-S choosing the steps, 13 runs (64 to 172 atoms): 383 to 3,638 s each on 32 vCPUs (AMD EPYC, Intel Xeon).", "single points in VASP, in rev-vdW-DF2, optB88-vdW, BEEF-vdW, 4 runs (64 to 172 atoms): 777 to 1,762 s each on 32 vCPUs (AMD EPYC, Intel Xeon).", "single points in VASP, in r²SCAN+rVV10, 6 runs (32 to 172 atoms): 625 to 1,406 s each on 32 vCPUs (AMD EPYC, Intel Xeon).", "single points in VASP, in rev-vdW-DF2, with spin, 3 runs (68 to 172 atoms): 319 to 799 s each on 32 vCPUs (AMD EPYC).", "rev-vdW-DF2 relaxation in VASP, with the learned potential PET-MAD-S choosing the steps, 6 runs (32 to 48 atoms): 331 to 929 s each on 16 vCPUs (AMD EPYC).", "single points in VASP, in rev-vdW-DF2, optB88-vdW, BEEF-vdW, 2 runs (32 to 48 atoms): 1,223 to 1,798 s each on 16 vCPUs (AMD EPYC).", "search over packings with the learned potential PET-MAD-S and D3, 6 runs (43 to 68 atoms): 172 to 704 s each on 16 vCPUs (AMD EPYC, Intel Xeon)."]}